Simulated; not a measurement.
{"formula": "SrTa3Se6", "space_group": "P6_3/mcm", "property": "plasma frequency and Fermi velocity", "method": {"name": "r²SCAN+rVV10", "program": "The DFT code and BoltzTraP2 26.3.1", "known_error": "In our tests on 28 metals, its plasma frequencies missed the measured ones by 13% in the median and were mostly too high, most of all in the magnets Fe and FeSn, at 1.7 and 2.6 times the measured."}, "notes": ["BoltzTraP2 interpolated the bands from 637 irreducible k-points. The sums over the Fermi surface are at 300 K, without spin–orbit coupling. The plasma frequency is Drude's, unscreened. All electrons are taken to have one mean free path λ, which isn't calculated. Correlations that make electrons heavier are left out."], "values": {"plasma_frequency_eV": 2.07, "rms_fermi_velocity_1e5_m_per_s": 3.3, "resistivity_times_mean_free_path_1e-16_ohm_m2": 38.0, "lowest_plasma_frequency_eV": 1.3, "highest_plasma_frequency_eV": 2.37, "resistivity_times_mean_free_path_along_best_axis_1e-16_ohm_m2": 29.3, "resistivity_times_mean_free_path_along_worst_axis_1e-16_ohm_m2": 93.0}, "structure": {"cell": {"a": 6.016, "c": 15.625}, "sites": [["Sr", "2b", 0, 0, 0], ["Ta", "2a", 0, 0, 0.25], ["Ta", "4c", "1/3", "2/3", 0.25], ["Se", "12k", 0.3383, 0, 0.1443]], "relaxed_in": "r²SCAN+rVV10", "starting_structure": "a guess, made by putting other elements into another crystal's structure, and relaxing or resizing it with learned potentials"}, "ground_state": {"method": "r²SCAN+rVV10", "program": "dft", "energy_above_hull_meV_per_atom": 0, "magnetic_order": "none"}, "notes_on_the_results": {"notes": ["The plasma frequency is 2.37 eV in the ab plane and 1.30 along c, with a root mean square of 2.07. On their own k-mesh, these sums have 0.37 states per eV and atom at the Fermi level.", "The resistivity times λ is 29.3 × 10⁻¹⁶ Ω m² in the ab plane and 93.0 along c, with a harmonic mean of 38.0."]}, "run_times": {"this_property": ["r²SCAN+rVV10 single point with band energies, 9 runs (20 atoms, 147 k-points): from 22 s (bands at 20 k-points) to 3.0 min (bands at 637 k-points) on 16 vCPUs, summing to 11 min.", "BoltzTraP2, band interpolation and Boltzmann transport, 5 runs (20 atoms, 6 bands): from 3 s (20 irreducible k-points) to 9 s (637 irreducible k-points) on 4 vCPUs (AMD EPYC), summing to 23 s.", "Together these used 3.1 vCPU-hours."]}}